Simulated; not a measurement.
{"reaction": "Ru(CH2CHCHCH2)(PhEt) + H → Ru(cyclo[C(CH2CH2)CHCHCHCHCH])(CH2CHCHCH2) + H2", "what": "Abstraction in the gas: H takes H from C.", "abbreviations": {"PhEt": "ethylbenzene, C8H10", "CH2CHCHCH2": "butadiene"}, "about": "One reaction of two uncharged molecules in the gas. The first is a precursor for atomic layer or chemical vapour deposition, a fragment of one or the product of its earlier exchanges, and the other a co-reactant, etchant, by-product or radical that it may meet. Such reactions run where doses overlap, and are only analogues of those on a surface. The reaction was listed by rule, so the same pair may react faster in another way, and its molecules may never have been made. Each is taken as a monomer, though some, such as BH3 and many of Al's, dimerise. Formulas show which atoms are joined, and no multiple bonds.", "method": {"program": "PySCF 2.15.1, in Gaussian basis sets with density fitting. Elements beyond Kr have scalar-relativistic core potentials, and lighter ones no relativity.", "search": "The learned potential OrbMol-v2 searched each molecule's shapes, conformers and spins. It sought the path from random guesses with the bonds half made, and by drawing the free molecules together, and followed each saddle down on both sides. Isomers of one complex are taken to interconvert freely.", "structures": "The lowest few forms of each molecule and the lowest path's saddles were relaxed in ωB97X-D3(BJ), in def2-TZVP with def2-SVP on C and H. So were that path's intermediates, and the reactants' complex and the deepest one where the potential binds them by over 34 kJ/mol, in one whole spin. That functional also gave the harmonic vibrations (by finite differences), the dipoles, the Mayer bond orders and the Hirshfeld charges, whose free atoms are spherical, spin-restricted Hartree–Fock ones.", "energies": "Single points on those structures in def2-TZVPD, with no counterpoise correction. ωB97M-V is the main method, and each molecule has the spin that is lowest in it. Open shells are unrestricted, and so is a singlet saddle, pair's complex or molecule with a partly filled d shell, where ωB97X-D3(BJ) finds that lower. Those states were tested for stability only in that functional, from which the others start. The d⁰ molecules of Cr, Ru and Os were tested too, unless a doubt says otherwise, but are taken as open shells only where all four functionals prefer that by 8 kJ/mol or more, since exact exchange favours it. Other singlet molecules are restricted and untested. r²SCAN has no exact exchange, and usually puts barriers too low. Spin–orbit coupling is left out, but for the levels of free O, OH and halogen atoms, which are from separate first-order PBE0 runs in our DFT code.", "thermal_terms": "Ideal gases at 1 bar, of rigid rotors with unscaled harmonic vibrations, each in one conformer. The entropy of modes under about 100 cm⁻¹ is damped by Grimme's formula. All the methods share these terms.", "rates": "Transition-state theory from the free reactants over each saddle, with Eckart's tunnelling. That is in series with their meeting, as hard spheres 5 Å across, and with the products' parting, by detailed balance with such a meeting (or for a single product, with its falling apart at kT/h). They're forward rates, in the limit of high pressure, with any complex in a steady state. An error of 10 kJ/mol changes one eightfold at 300 °C. The shared entropies' error can be tenfold too, and isn't in the spread."}, "known_errors": ["Against measurements on small molecules, ωB97M-V missed three of our five marks. Its reaction enthalpies are off by 7 kJ/mol on average (8%) in 27 cases with no transition metal, which passed, and by 20 (24%) in 14 with one, which missed. Its 16 rates of abstraction are off threefold on average, which passed. Its 12 other rates are off twentyfold, and their changes between like cases by 106%, which missed. The worst are its only two of transition metals: Ti(NMe2)4 with NH3 is ten million times too slow, for no known reason, and Fe(CO)4 with H2, which changes spin, 20,000 times too fast. Its 20 activation energies are off by 7 kJ/mol (42%), which missed. In that order CCSD(T), which lacks that Ti case, is off by 6%, 16%, elevenfold, eightfold and 21%. Four more cases have no calculated rate. Nearly all the rates are of silanes and germanes, and none is of Mo, W, Ru, Rh or Ir, nor of an exchange between centres, a silylation, an addition to an oxo or a transfer of O.", "In 47 random cases with a rate, most of them small, a separate search from other random starts gave one over ten times higher in 1 (2%), by 300,000 times, and over ten times lower in 2.", "DFT refines only the potential's lowest saddle for a stage, unless that fails. "], "molecules": {"Ru(CH2CHCHCH2)(PhEt)": {"spin": "singlet", "reacting_bonds": ["C–H 1.10 Å, order 0.97"], "charges_e": ["Ru +0.32", "C -0.12"], "dipole_D": 2.41, "symmetry_number": 1}, "H": {"spin": "doublet", "dipole_D": 0.0, "symmetry_number": 1}, "Ru(cyclo[C(CH2CH2)CHCHCHCHCH])(CH2CHCHCH2)": {"spin": "doublet", "charges_e": ["Ru +0.32"], "dipole_D": 2.38, "symmetry_number": 1}, "H2": {"spin": "singlet", "reacting_bonds": ["H–H 0.76 Å, order 1.00"], "dipole_D": 0.0, "symmetry_number": 2}}, "reaction_enthalpy_at_298_K_kJ_mol": {"ωB97M-V": -9.0, "PW6B95-D3(BJ)": -12.5, "PBE0-D3(BJ)": -7.2, "r²SCAN-D4": -26.7, "range": "19.5 kJ/mol, 141% of their mean size", "signs": "agree"}, "of_which_zero_point_kJ_mol": -12.7, "reaction_entropy_at_298_K_J_mol_K": 21.0, "ωB97M-V_reaction_free_energy_at_1_bar_kJ_mol": {"100 °C": -17.2, "200 °C": -19.9, "300 °C": -22.9, "400 °C": -26.0}, "paths": [{"whole_spin": "doublet", "tries": 224, "path": "The lowest found. A lower one may exist.", "stages": [{"saddle_between": "the reactants' complex and the products' complex, by descents on the potential, whose saddle is like this one", "imaginary_mode_cm-1": "1359i", "enthalpy_over_the_free_reactants_at_298_K_kJ_mol": {"ωB97M-V": 38.3, "PW6B95-D3(BJ)": 29.0, "PBE0-D3(BJ)": 26.3, "r²SCAN-D4": 11.1, "range": "27.2 kJ/mol, 104% of their mean size", "signs": "agree"}, "of_which_zero_point_kJ_mol": -5.9, "entropy_at_298_K_J_mol_K": -102.3, "parting": ["C–H 1.39 Å, order 0.44"], "forming": ["H–H 0.93 Å, order 0.55"], "charge_on_the_first_reactants_atoms_e": 0.03, "spin_on_them": 0.61, "structure_Å": "Ru 0.00 0.00 0.00; C 1.85 1.03 -0.28; H 2.73 0.45 -0.58; H 1.73 1.96 -0.84; C 1.50 0.99 1.11; H 2.09 0.47 1.87; C 0.22 1.53 1.44; H -0.18 1.43 2.46; C -0.55 2.04 0.35; H -1.60 2.28 0.56; H -0.09 2.72 -0.37; C 0.03 -2.01 3.25; H 0.52 -2.43 4.13; H -1.30 -2.22 3.58; H 0.10 -0.91 3.19; C 0.32 -2.73 1.95; H -0.06 -3.77 2.01; H 1.41 -2.82 1.84; C -0.23 -2.07 0.71; C 0.54 -2.06 -0.49; H 1.54 -2.50 -0.49; C 0.05 -1.44 -1.68; H 0.69 -1.39 -2.56; C -1.20 -0.79 -1.68; H -1.56 -0.26 -2.56; C -1.98 -0.79 -0.47; H -2.92 -0.25 -0.44; C -1.52 -1.46 0.69; H -2.13 -1.44 1.60; H -2.19 -2.41 3.79"}], "lowest_complexes_found": [{"what": "the reactants' complex", "enthalpy_over_the_free_reactants_at_298_K_kJ_mol": {"ωB97M-V": -82.1, "PW6B95-D3(BJ)": -79.0, "PBE0-D3(BJ)": -80.8, "r²SCAN-D4": -95.3, "range": "16.3 kJ/mol, 19% of their mean size", "signs": "agree"}, "entropy_at_298_K_J_mol_K": -95.4, "parting": ["C–H 1.10 Å, order 0.97"], "forming": ["H–H 2.72 Å, order 0.00"], "other_bonds_between_the_two": ["Ru–H 1.62 Å, order 0.82"], "charge_on_the_first_reactants_atoms_e": 0.11, "spin_on_them": 0.91}]}], "rates": {"°C": [100, 200, 300, 400], "log10_rate_constant_cm3_per_molecule_and_s": {"ωB97M-V": [-16.5, -15.4, -14.7, -14.1], "PW6B95-D3(BJ)": [-15.2, -14.4, -13.8, -13.3], "PBE0-D3(BJ)": [-14.9, -14.1, -13.6, -13.1], "r²SCAN-D4": [-12.8, -12.5, -12.2, -12.0], "range": [3.7, 2.9, 2.5, 2.1]}, "ωB97M-V_log10_chance_per_collision": [-7.9, -6.8, -6.1, -5.5], "ωB97M-V_limited_at_300_°C_by": "a saddle", "ωB97M-V_tunnelling_factor_at_the_highest_saddle": [3.7, 2.2, 1.7, 1.5]}, "run_times": ["search over shapes, conformers and spins, with the learned potential OrbMol-v2, 2 runs (28 to 29 atoms): 184 to 203 s each on 16 vCPUs (AMD EPYC).", "ωB97X-D3(BJ) relaxations and vibrations, and single points in four functionals, in PySCF (29 atoms): 4,377 s on 8 vCPUs (AMD EPYC).", "ωB97X-D3(BJ) relaxations and vibrations, and single points in four functionals, in PySCF, 2 runs (1 to 2 atoms): 3 to 8 s each on 4 vCPUs (AMD EPYC).", "ωB97X-D3(BJ) relaxations and vibrations, and single points in four functionals, in PySCF (28 atoms): 6,831 s on 16 vCPUs (AMD EPYC).", "search over shapes, conformers and spins, with the learned potential OrbMol-v2 (2 atoms): 12 s on 4 vCPUs (Intel Xeon).", "search for a reaction's path, with the learned potential OrbMol-v2, 2 runs (30 atoms): 1,140 to 1,250 s each on 16 vCPUs (AMD EPYC).", "ωB97X-D3(BJ) saddle search and vibrations, and single points in four functionals, in PySCF (30 atoms): 3,229 s on 16 vCPUs (AMD EPYC).", "ωB97X-D3(BJ) relaxation of a complex, its vibrations, and single points in four functionals, in PySCF (30 atoms): 6,456 s on 16 vCPUs (AMD EPYC)."]}